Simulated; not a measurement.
{"material": "Fddd TiSi₂(111) on P2₁/c SrNb₂O₆(011)", "family": "metals on semiconductors and insulators", "design": {"substrate": "SrNb2O6", "film": "TiSi2", "fit": 1}, "method": "One abrupt interface between two stoichiometric slabs in vacuum, at 0 K, with the film strained to the substrate. Indices are on the axes of each space group's standard setting. Each crystal was relaxed beforehand in r²SCAN+rVV10 in VASP. The learned potential PET-MAD ranked its faces and endings, and with D3 chose the arrangement, and but for magnetic metals and some other magnets set the film's thinning and inner displacements and each slab's far face, which DFT holds as they are. r²SCAN+rVV10 in our DFT code (PAW, 480 eV, dipole correction) relaxed up to 6 Å on each side of the interface, and the same atoms of each slab alone, for up to three pairs of endings. The values are those of the pair with the highest work of separation less the cost of its two cuts, which is the potential's less what the bare slabs gain in DFT. Band edges are those of the unstrained bulk crystals in HSE06, plus any spin–orbit shift from r²SCAN in VASP, lined up by the atoms' potentials in each slab's middle, and followed to the interface along any field there.", "check_against_measurements": {"summary": "The barriers were compared with published measurements on 249 pairs, whatever face was measured and with a pair's two barriers related by its measured gap, and were 0.45 eV off for electrons and 0.53 for holes (root mean square), with the largest misses on wide gaps. Their differences between two substrates under one metal beat predicting none, though for electrons only narrowly without the gaps of over 5 eV, but those between two metals on one substrate didn't: they were 0.44 eV off against 0.38, though 70% of those measured at 0.2 eV or more had the right sign. The works were compared with those of 62 pairs, mostly from liquid drops on ceramics or glass and then raised by 28% (the median by which the solid metals' calculated surface energies exceed their liquids' measured surface tensions), and were 0.76 J/m² too high on average, most of all on nitrides, SiC and diamond, and their differences were worse than predicting none (1.04 against 0.54 J/m²). The dipole is unchecked. Where two metals' barriers were calculated to differ by 0.65 eV or more, the measured difference was typically a third of that, so a ranking of metals is the calculation's, and may not hold in real contacts. The 25 electron barriers that were calculated at 0.6 eV or less, with 1.5 eV or more for holes, were 0.5 eV too low on average. About a fifth of the library was added after this comparison: most of its magnets, ordered alloys and semimetals, every crystal of over 24 atoms, and those with Pr, Nd or a noble gas. Eleven electron barriers with those metals, seven of them Cr's, were then 0.77 eV off, or 0.43 without Cr on BN, which was 2.2 eV too low. Three more were stopped unfinished.", "properties": {"electron barrier": {"bar": "missed, with an error in a change of substrate of 0.63 eV, against a bar of 0.40 and 1.31 for predicting no change", "least_change_taken_as_resolved": "0.65 eV"}, "hole barrier": {"bar": "missed, with an error in a change of substrate of 0.80 eV, against a bar of 0.40 and 1.71 for predicting no change", "least_change_taken_as_resolved": "0.8 eV"}}, "failed": {"a barrier's change between two metals on one substrate": "an error of 0.44 eV, against a bar of 0.40 and 0.38 for predicting no change", "work of separation": "an error in a change of 1.04 J/m², against a bar of 0.45 and 0.54 for predicting no change"}}, "known_limit": "Against measurements of liquid metals on crystals with a gap, this method's works of separation did worse than predicting no change. They are those of ideal, clean faces, and can be many times the measured ones, above all on diamond, SiC and nitrides.", "warnings": ["Only those faces of SrNb₂O₆ that have small cells were tried, so it may have one of lower energy.", "Nothing tests how far the two crystals would react in time, or whether this interface could be grown. Other faces, endings or oxygen contents can give very different values."], "caution": "Some of these results are doubtful; see the notes after them.", "substrate": {"formula": "SrNb2O6", "space_group": "P2_1/c", "lattice_lengths_A": [7.688, 5.586, 11.003], "face": "(011)", "cells_in_the_ending": 1, "outer_planes_before_relaxing": "Sr, SrO₂ at 0.4 Å, O₃ at 1.2 Å, Nb₂O₅ at 1.6 Å (the cut goes through a plane of Sr₂, and leaves it partly filled, with Sr)", "on_the_relaxed_bare_face": "each element's outermost atom lies at a depth of 0.0 Å for O, 0.0 Å for Sr and 1.3 Å for Nb", "hse06_gap_eV": 4.51, "r2scan_rvv10_gap_without_spin_orbit_coupling_eV": 3.51, "spin_orbit_coupling_included": true, "bare_ionisation_energy_eV": 6.38, "bare_electron_affinity_eV": 1.87}, "film": {"formula": "TiSi2", "space_group": "Fddd", "lattice_lengths_A": [4.777, 8.226, 8.508], "face": "(111)", "cells_in_the_ending": 1, "outer_planes_before_relaxing": "Si, Si at 0.9 Å, Ti at 1.3 Å, Ti at 2.2 Å (the cut goes through a plane of Si₂, and leaves it partly filled, with Si)", "on_the_relaxed_bare_face": "each element's outermost atom lies at a depth of 0.0 Å for Si and 0.9 Å for Ti", "note": "The lattice lengths are the unstrained crystal's, and the bare levels the strained film's.", "bare_work_function_eV": 4.6}, "fit": "4 cells of TiSi₂(111) on 1 of SrNb₂O₆(011), with [2-1-1] along [100], in 94.9 Å² and 240 atoms; the film is strained by +4.6% and +0.8% in the plane and −0.9% along its normal", "values": {"electron_barrier_eV": 0.52, "hole_barrier_eV": 3.99, "work_of_separation_J_per_m2": 0.82, "shortest_distance_across_A": 1.7, "interface_dipole_eV": 2.21}, "standard_errors": {}, "definitions": {"electron_barrier_eV": "The substrate's conduction edge less the Fermi level.", "hole_barrier_eV": "The Fermi level less the substrate's valence edge.", "work_of_separation_J_per_m2": "The energy to part the interface into two relaxed slabs, with the film still strained.", "shortest_distance_across_A": "The shortest distance between an atom of the substrate and one of the film.", "interface_dipole_eV": "How far joining raises the film's levels against the substrate's, from where a common vacuum level puts them."}, "search": ["the learned potential PET-MAD, with D3's dispersion, relaxed 32 placings of 2 pairs of endings, and has a work of separation of 1.02 J/m² for this one", "SrNb₂O₆ ends, before relaxing and in one cell of its face, in Sr, SrO₂ at 0.4 Å, O₃ at 1.2 Å, Nb₂O₅ at 1.6 Å (the cut goes through a plane of Sr₂, and leaves it partly filled, with Sr)", "TiSi₂ ends, before relaxing and in one cell of its face, in Si, Si at 0.9 Å, Ti at 1.3 Å, Ti at 2.2 Å (the cut goes through a plane of Si₂, and leaves it partly filled, with Si)"], "other_endings": ["in the same DFT with SrNb₂O₆ ending in another arrangement of the same planes, which ranks 0.08 J/m² behind: electron barrier 0.55 eV, hole barrier 3.96 eV, dipole +2.32 eV and work of separation 0.79 J/m², with a bare ionisation energy of 6.23 eV for SrNb₂O₆ and Si–O nearest across (its joined cell's furthest atom, of Si, moved 1.42 Å; less sure, for a rearranged joined cell and a rearranged bare slab)"], "bonding": "shortest distance across 1.70 Å (Si–O, the film's atom first); contacts within 1.17 times their covalent radii and 0.7 Å of both atoms' shortest: Si–O 2.1 per nm² at 1.70–1.74 Å, Si–Nb 1.1 per nm² at 3.15 Å, Si–Sr 6.3 per nm² at 3.16–3.52 Å, Ti–Sr 2.1 per nm² at 3.53–3.74 Å", "structure": {"cell_A": [[7.688, 0.0, 0.0], [0.068, 12.339, 0.0], [0.0, 0.0, 48.0]], "symbols": "Sr O Sr O O O O O O O Nb Nb O O Nb O Nb O O Nb O Nb O O Nb Nb O O O O O O O Sr O Sr Sr O Sr O O O O O O O Nb Nb O O Nb O Nb O O Nb O Nb O O Nb Nb O O O O O O O Sr O Sr Sr O Sr O O O O O O O Nb Nb O O Nb O Nb O O Nb O Nb O O Nb Nb O O O O O O O Sr O Sr Sr O Sr O O O O O O O Nb Nb O O Nb O Nb O O Nb O Nb O O Nb Nb O O O O O O O Sr O Sr Si Si Ti Ti Si Si Si Si Ti Ti Si Si Si Si Ti Ti Si Si Si Si Ti Ti Si Si Si Si Ti Ti Si Si Si Si Ti Ti Si Si Si Si Ti Ti Si Si Si Si Ti Ti Si Si Si Si Ti Ti Si Si Si Si Ti Ti Si Si Si Si Ti Ti Si Si Si Si Ti Ti Si Si Si Si Ti Ti Si Si Si Si Ti Ti Si Si Si Si Ti Ti Si Si Si Si Ti Ti Si Si", "substrate_atoms": 144, "positions_from_the_learned_potential_A": [[1.99, 1.76, 6.66], [3.6, 5.96, 6.65], [2.03, 7.79, 6.89], [0.42, 5.97, 6.65], [2.04, 10.53, 7.14], [3.7, 3.14, 7.52], [0.28, 3.14, 7.52], [4.09, 8.83, 7.84], [7.66, 8.84, 7.82], [5.85, 4.94, 8.19], [3.83, 10.87, 7.93], [0.08, 10.88, 7.93], [0.35, 0.37, 7.75], [3.62, 0.39, 7.79], [0.11, 4.96, 8.07], [5.86, 10.97, 7.7], [3.9, 4.95, 8.08], [5.85, 1.67, 8.8], [2.0, 5.09, 8.78], [4.05, 1.98, 9.28], [2.01, 8.25, 9.45], [0.03, 1.98, 9.31], [4.23, 6.47, 9.61], [7.48, 6.47, 9.61], [0.08, 8.26, 9.68], [4.04, 8.27, 9.69], [1.98, 1.92, 9.37], [0.31, 10.64, 9.71], [3.67, 10.63, 9.72], [7.54, 3.65, 10.07], [4.16, 3.65, 10.07], [5.86, 8.83, 10.06], [7.41, 0.94, 10.89], [5.85, 11.29, 10.95], [4.22, 0.96, 10.9], [5.85, 5.15, 11.18], [2.0, 4.28, 11.22], [3.57, 8.56, 11.63], [2.01, 10.66, 11.65], [0.43, 8.57, 11.64], [1.95, 0.75, 12.39], [3.65, 5.72, 12.52], [0.33, 5.72, 12.52], [4.2, 11.38, 12.78], [7.53, 11.38, 12.78], [5.83, 7.37, 12.84], [3.71, 1.16, 12.86], [7.64, 1.19, 12.89], [0.43, 3.02, 12.97], [3.5, 3.03, 13.0], [7.68, 7.5, 13.16], [5.8, 1.37, 13.17], [3.75, 7.51, 13.2], [5.84, 4.39, 13.67], [1.98, 7.64, 13.81], [4.08, 4.53, 14.28], [2.03, 10.66, 14.31], [0.15, 4.53, 14.32], [4.32, 9.01, 14.48], [7.39, 9.01, 14.51], [0.18, 10.84, 14.6], [4.11, 10.87, 14.62], [1.99, 4.66, 14.64], [0.3, 0.66, 14.7], [3.62, 0.66, 14.71], [7.49, 6.31, 14.96], [4.17, 6.32, 14.96], [5.88, 11.28, 15.09], [7.36, 3.52, 15.85], [5.8, 1.4, 15.86], [4.29, 3.55, 15.87], [5.84, 7.75, 16.22], [1.99, 6.81, 16.25], [3.54, 11.02, 16.59], [1.95, 0.82, 16.6], [0.46, 11.04, 16.61], [1.95, 3.28, 17.37], [3.65, 8.24, 17.5], [0.33, 8.25, 17.5], [4.14, 1.57, 17.76], [7.46, 1.57, 17.76], [5.83, 9.9, 17.82], [3.71, 3.69, 17.84], [7.64, 3.72, 17.87], [0.43, 5.55, 17.96], [3.5, 5.56, 17.99], [7.68, 10.03, 18.14], [5.8, 3.9, 18.15], [3.75, 10.04, 18.18], [5.84, 6.92, 18.66], [1.98, 10.17, 18.79], [4.08, 7.06, 19.26], [1.96, 0.85, 19.29], [0.15, 7.06, 19.3], [4.32, 11.53, 19.46], [7.39, 11.54, 19.49], [0.11, 1.03, 19.58], [4.04, 1.06, 19.61], [1.99, 7.19, 19.62], [0.3, 3.19, 19.68], [3.62, 3.19, 19.69], [7.49, 8.84, 19.94], [4.17, 8.85, 19.95], [5.81, 1.47, 20.07], [7.39, 6.01, 20.85], [5.81, 3.92, 20.79], [4.27, 6.03, 20.86], [5.82, 10.29, 21.21], [1.99, 9.39, 21.21], [3.48, 1.23, 21.58], [1.96, 3.34, 21.49], [0.4, 1.28, 21.58], [1.97, 5.77, 22.41], [3.67, 10.79, 22.56], [0.3, 10.79, 22.48], [4.13, 3.99, 22.74], [7.5, 4.02, 22.76], [5.78, 0.16, 22.89], [3.78, 6.32, 22.79], [0.05, 6.31, 22.79], [0.4, 8.11, 22.91], [3.53, 8.12, 22.94], [7.65, 0.28, 23.11], [5.82, 6.38, 23.06], [3.66, 0.27, 23.2], [5.79, 9.37, 23.79], [1.9, 0.4, 23.68], [4.01, 9.69, 24.35], [1.97, 3.55, 24.7], [0.15, 9.72, 24.28], [4.17, 1.81, 24.49], [7.41, 1.83, 24.41], [0.04, 3.71, 24.56], [3.96, 3.7, 24.53], [1.99, 9.66, 24.5], [0.21, 5.72, 24.65], [3.72, 5.74, 24.63], [7.47, 11.42, 24.91], [4.23, 11.43, 24.97], [5.78, 3.98, 25.23], [7.39, 8.69, 25.89], [5.84, 6.65, 25.59], [4.1, 8.68, 26.04], [5.85, 0.69, 25.89], [5.17, 7.97, 41.35], [1.21, 8.69, 40.79], [7.33, 0.55, 40.49], [6.63, 9.89, 39.67], [1.34, 10.85, 39.04], [0.53, 7.8, 38.32], [6.64, 12.01, 38.09], [5.88, 9.01, 37.1], [0.55, 9.94, 36.8], [7.42, 0.74, 35.88], [5.98, 10.99, 35.58], [1.37, 11.01, 34.64], [7.46, 9.03, 34.39], [6.71, 12.13, 33.45], [5.2, 10.04, 33.15], [0.6, 10.09, 32.24], [6.78, 7.97, 31.94], [6.06, 11.11, 30.98], [0.6, 12.23, 30.74], [7.52, 9.2, 29.99], [2.21, 10.11, 29.31], [5.3, 10.2, 28.61], [7.6, 11.26, 28.31], [7.45, 8.93, 27.55], [1.34, 11.05, 41.35], [5.07, 11.77, 40.79], [3.5, 3.63, 40.49], [2.73, 0.63, 39.67], [5.13, 1.59, 39.04], [4.39, 10.89, 38.32], [2.75, 2.75, 38.09], [2.05, 12.09, 37.1], [4.34, 0.68, 36.8], [3.6, 3.83, 35.88], [2.09, 1.74, 35.58], [5.16, 1.75, 34.64], [3.63, 12.11, 34.39], [2.81, 2.87, 33.45], [1.3, 0.79, 33.15], [4.38, 0.84, 32.22], [2.95, 11.03, 31.94], [2.15, 1.86, 30.95], [4.4, 2.98, 30.69], [3.66, 12.26, 30.01], [5.99, 0.86, 29.43], [1.39, 0.92, 28.57], [3.73, 2.01, 28.25], [3.55, 11.93, 27.72], [5.13, 1.8, 41.35], [1.17, 2.52, 40.79], [7.36, 6.72, 40.49], [6.59, 3.72, 39.67], [1.3, 4.68, 39.04], [0.49, 1.63, 38.32], [6.61, 5.84, 38.09], [5.84, 2.84, 37.1], [0.52, 3.77, 36.8], [7.46, 6.91, 35.88], [5.95, 4.82, 35.58], [1.33, 4.84, 34.64], [7.43, 2.86, 34.39], [6.67, 5.96, 33.45], [5.16, 3.87, 33.15], [0.55, 3.93, 32.2], [6.74, 1.78, 31.96], [6.01, 4.95, 30.91], [0.56, 6.09, 30.71], [7.42, 2.98, 29.98], [2.15, 3.95, 29.35], [5.28, 3.99, 28.49], [7.58, 5.21, 28.29], [7.68, 2.92, 27.66], [1.31, 4.88, 41.35], [5.03, 5.6, 40.79], [3.54, 9.8, 40.49], [2.77, 6.8, 39.67], [5.17, 7.76, 39.04], [4.36, 4.72, 38.32], [2.78, 8.92, 38.09], [2.02, 5.92, 37.1], [4.38, 6.85, 36.8], [3.63, 10.0, 35.88], [2.12, 7.91, 35.58], [5.19, 7.92, 34.64], [3.6, 5.95, 34.39], [2.85, 9.04, 33.45], [1.34, 6.96, 33.15], [4.42, 7.02, 32.21], [2.91, 4.86, 31.92], [2.19, 8.05, 30.94], [4.45, 9.13, 30.7], [3.63, 6.09, 30.0], [6.02, 7.13, 29.34], [1.41, 7.19, 28.57], [3.73, 8.34, 27.68], [3.55, 5.85, 27.72]], "relaxed_positions_A": [[1.99, 1.76, 6.66], [3.6, 5.96, 6.65], [2.03, 7.79, 6.89], [0.42, 5.97, 6.65], [2.04, 10.53, 7.14], [3.7, 3.14, 7.52], [0.28, 3.14, 7.52], [4.09, 8.83, 7.84], [7.66, 8.84, 7.82], [5.85, 4.94, 8.19], [3.83, 10.87, 7.93], [0.08, 10.88, 7.93], [0.35, 0.37, 7.75], [3.62, 0.39, 7.79], [0.11, 4.96, 8.07], [5.86, 10.97, 7.7], [3.9, 4.95, 8.08], [5.85, 1.67, 8.8], [2.0, 5.09, 8.78], [4.05, 1.98, 9.28], [2.01, 8.25, 9.45], [0.03, 1.98, 9.31], [4.23, 6.47, 9.61], [7.48, 6.47, 9.61], [0.08, 8.26, 9.68], [4.04, 8.27, 9.69], [1.98, 1.92, 9.37], [0.31, 10.64, 9.71], [3.67, 10.63, 9.72], [7.54, 3.65, 10.07], [4.16, 3.65, 10.07], [5.86, 8.83, 10.06], [7.41, 0.94, 10.89], [5.85, 11.29, 10.95], [4.22, 0.96, 10.9], [5.85, 5.15, 11.18], [2.0, 4.28, 11.22], [3.57, 8.56, 11.63], [2.01, 10.66, 11.65], [0.43, 8.57, 11.64], [1.95, 0.75, 12.39], [3.65, 5.72, 12.52], [0.33, 5.72, 12.52], [4.2, 11.38, 12.78], [7.53, 11.38, 12.78], [5.83, 7.37, 12.84], [3.71, 1.16, 12.86], [7.64, 1.19, 12.89], [0.43, 3.02, 12.97], [3.5, 3.03, 13.0], [7.68, 7.5, 13.16], [5.8, 1.37, 13.17], [3.75, 7.51, 13.2], [5.84, 4.39, 13.67], [1.98, 7.64, 13.81], [4.08, 4.53, 14.28], [2.03, 10.66, 14.31], [0.15, 4.53, 14.32], [4.32, 9.01, 14.48], [7.39, 9.01, 14.51], [0.18, 10.84, 14.6], [4.11, 10.87, 14.62], [1.99, 4.66, 14.64], [0.3, 0.66, 14.7], [3.62, 0.66, 14.71], [7.49, 6.31, 14.96], [4.17, 6.32, 14.96], [5.88, 11.28, 15.09], [7.36, 3.52, 15.85], [5.8, 1.4, 15.86], [4.29, 3.55, 15.87], [5.84, 7.75, 16.22], [1.99, 6.81, 16.25], [3.54, 11.02, 16.59], [1.95, 0.82, 16.6], [0.46, 11.04, 16.61], [1.95, 3.28, 17.37], [3.65, 8.24, 17.5], [0.33, 8.25, 17.5], [4.14, 1.57, 17.76], [7.46, 1.57, 17.76], [5.83, 9.9, 17.82], [3.71, 3.69, 17.84], [7.64, 3.72, 17.87], [0.43, 5.55, 17.96], [3.5, 5.56, 17.99], [7.68, 10.03, 18.14], [5.8, 3.9, 18.15], [3.75, 10.04, 18.18], [5.84, 6.92, 18.66], [1.98, 10.17, 18.79], [4.08, 7.06, 19.26], [1.96, 0.85, 19.29], [0.15, 7.06, 19.3], [4.32, 11.53, 19.46], [7.39, 11.54, 19.49], [0.11, 1.03, 19.58], [4.04, 1.06, 19.61], [1.99, 7.19, 19.62], [0.3, 3.19, 19.68], [3.62, 3.19, 19.69], [7.49, 8.84, 19.94], [4.17, 8.85, 19.95], [5.81, 1.47, 20.07], [7.39, 6.01, 20.83], [5.82, 3.91, 20.85], [4.27, 6.03, 20.84], [5.81, 10.27, 21.25], [1.99, 9.38, 21.24], [3.49, 1.22, 21.56], [1.96, 3.33, 21.53], [0.4, 1.27, 21.56], [1.97, 5.78, 22.38], [3.66, 10.79, 22.53], [0.29, 10.79, 22.46], [4.11, 3.99, 22.75], [7.54, 4.02, 22.79], [5.78, 0.16, 22.8], [3.78, 6.3, 22.8], [0.05, 6.28, 22.82], [0.39, 8.09, 22.92], [3.55, 8.1, 22.94], [7.62, 0.27, 23.1], [5.82, 6.35, 23.04], [3.65, 0.27, 23.2], [5.8, 9.38, 23.76], [1.9, 0.44, 23.66], [4.02, 9.69, 24.33], [1.98, 3.53, 24.73], [0.15, 9.72, 24.28], [4.22, 1.81, 24.43], [7.36, 1.84, 24.37], [0.07, 3.69, 24.61], [3.99, 3.69, 24.56], [1.99, 9.68, 24.48], [0.21, 5.72, 24.66], [3.73, 5.73, 24.63], [7.47, 11.45, 24.88], [4.26, 11.45, 24.91], [5.78, 4.0, 25.22], [7.37, 8.72, 25.88], [5.84, 6.67, 25.63], [4.1, 8.68, 26.0], [5.86, 0.68, 25.95], [5.18, 7.97, 41.41], [1.22, 8.69, 40.85], [7.34, 0.55, 40.55], [6.64, 9.89, 39.73], [1.35, 10.85, 39.1], [0.54, 7.8, 38.38], [6.66, 12.01, 38.14], [5.89, 9.0, 37.16], [0.56, 9.94, 36.86], [7.44, 0.74, 35.93], [6.0, 10.99, 35.64], [1.38, 11.0, 34.7], [7.48, 9.03, 34.45], [6.72, 12.12, 33.51], [5.21, 10.04, 33.21], [0.59, 10.1, 32.28], [6.78, 7.99, 31.98], [6.05, 11.13, 31.04], [0.61, 12.2, 30.77], [7.51, 9.19, 29.99], [2.18, 10.11, 29.34], [5.28, 10.24, 28.64], [7.6, 11.25, 28.33], [7.45, 8.94, 27.56], [1.35, 11.05, 41.41], [5.08, 11.77, 40.85], [3.52, 3.63, 40.55], [2.75, 0.63, 39.73], [5.15, 1.59, 39.1], [4.4, 10.89, 38.38], [2.76, 2.75, 38.14], [2.06, 12.09, 37.16], [4.36, 0.68, 36.86], [3.61, 3.82, 35.93], [2.1, 1.74, 35.64], [5.17, 1.75, 34.7], [3.65, 12.11, 34.45], [2.83, 2.87, 33.51], [1.32, 0.79, 33.21], [4.38, 0.85, 32.25], [2.94, 11.06, 32.02], [2.14, 1.85, 31.0], [4.38, 2.95, 30.71], [3.66, 12.2, 30.04], [5.95, 0.87, 29.47], [1.37, 0.94, 28.62], [3.7, 2.06, 28.22], [3.55, 11.97, 27.74], [5.15, 1.8, 41.41], [1.19, 2.52, 40.85], [7.38, 6.72, 40.55], [6.61, 3.72, 39.73], [1.32, 4.68, 39.1], [0.51, 1.63, 38.38], [6.62, 5.84, 38.14], [5.86, 2.83, 37.16], [0.53, 3.77, 36.86], [7.47, 6.91, 35.93], [5.96, 4.82, 35.64], [1.35, 4.83, 34.7], [7.44, 2.86, 34.45], [6.69, 5.95, 33.51], [5.18, 3.87, 33.21], [0.53, 3.94, 32.24], [6.73, 1.8, 32.02], [5.99, 4.95, 30.95], [0.56, 6.06, 30.73], [7.44, 2.92, 29.99], [2.12, 3.96, 29.4], [5.25, 4.0, 28.53], [7.57, 5.22, 28.34], [7.67, 2.92, 27.66], [1.32, 4.88, 41.41], [5.05, 5.6, 40.85], [3.55, 9.8, 40.55], [2.78, 6.8, 39.73], [5.18, 7.76, 39.1], [4.37, 4.72, 38.38], [2.8, 8.92, 38.14], [2.03, 5.92, 37.16], [4.39, 6.85, 36.86], [3.64, 9.99, 35.93], [2.14, 7.91, 35.64], [5.21, 7.92, 34.7], [3.61, 5.94, 34.45], [2.86, 9.04, 33.51], [1.35, 6.96, 33.21], [4.41, 7.02, 32.25], [2.9, 4.88, 31.98], [2.2, 8.06, 30.98], [4.44, 9.13, 30.72], [3.62, 6.06, 30.04], [5.99, 7.13, 29.33], [1.41, 7.2, 28.59], [3.71, 8.39, 27.67], [3.59, 5.92, 27.77]], "largest_force_eV_per_A": 0.028}, "notes_on_the_results": {"warnings": ["SrNb₂O₆'s bare levels, and so the dipole, are those of its partly filled plane, and may be far from a real surface's. So may the line-up, where the crystals hardly bond.", "The joined cell has rearranged, moving an atom of Si in TiSi₂ by 1.4 Å, and another search could end elsewhere.", "Alone, the slab of TiSi₂ has rearranged, moving an atom of Si by 1.2 Å, much as in the joined cell. Its bare levels are that slab's, and the work is measured against it."]}, "run_times": ["structure search with the learned potential PET-MAD and D3 (240 atoms): 715 s on 16 vCPUs (AMD EPYC).", "r²SCAN+rVV10 potentials and edges of a bulk crystal in our DFT code (36 atoms): 17 s on 16 vCPUs (AMD EPYC).", "HSE06 band edges of a bulk crystal in our DFT code (36 atoms): 12 s on 60 vCPUs (AMD EPYC).", "r²SCAN+rVV10 relaxation of a slab in our DFT code, 5 runs (96 to 240 atoms): 91 to 775 s each on 16 vCPUs (AMD EPYC, Intel Xeon).", "r²SCAN+rVV10 single point of a slab in our DFT code, 2 runs (240 atoms): 335 to 395 s each on 60 vCPUs (Intel Xeon).", "r²SCAN+rVV10 single point of a slab in our DFT code, 3 runs (96 to 144 atoms): 105 to 359 s each on 16 vCPUs (Intel Xeon)."]}